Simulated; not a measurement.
{"series": "Selective deposition: each precursor on a layer of EtSH [ethanethiol] on amorphous Al₂O₃ with 7.2 OH per nm²", "what_changes": "the precursor", "about": "These values are gathered from the members' own records, and the series may have further members that aren't given here. A pair of members is compared in the methods that have both. The methods disagree on it if two put it in opposite orders, each by more than any stated margin, and it's otherwise too close to tell if one is within that margin. Signs are counted likewise. A percentage is null where the mean size is within the margin. Agreement between methods doesn't show that they're right.", "quantities": [{"quantity": "the whole precursor's adsorption energy on the full layer, in eV", "methods_and_checks": ["Plane-wave PAW DFT on slabs in the DFT code. Learned potentials proposed the structures, r²SCAN+rVV10 converged them, and any other method is a single point on those. Energies have no zero-point terms. Each member has the fastest of its searched reactions, by transition-state theory at 250 °C and 10 Pa, so the sort can change along the series. A product can fall back until its by-product leaves, or until a further step uses it up, which is assumed to take a second. An H atom that splits off an arriving molecule on a metal is assumed not to return. The layer is one packing in a small periodic cell, on an ideal slab, and a missing molecule repeats in every cell. A real layer has a range of gaps, and boundaries and dirt, and can spread aside to make room. A co-reactant can also change it, as by hydrolysing a silane's remaining ligands. So these numbers don't say whether a real film grows. No barrier in a layer has been checked against a measurement. Forty cases on layers were searched again, from another seed and with twice the effort. In r²SCAN+rVV10, 76 bound states moved by 0.06 eV on average (5% of the binding), and three were lower by 0.2 to 0.9 eV. 126 reactions' tops moved by 0.15 eV (13% of their mean distance from the gas's level): 12 were lower by 0.2 to 1.3 eV, and 14 higher by 0.2 to 1.0. So the fastest rate at 250 °C moved over a hundredfold on 17 of 75 faces. Both searches share their potentials and their rules for sites, and can miss the same path. These are calculated steps on ideal slabs, and no forecast of whether or where a film grows, even where the methods agree. A rule that we built on such steps called 22 of 50 published cases of selective deposition rightly (44%), where always saying “no selectivity” gets 25."], "members": [{"member": "Mo(CO)₆ [hexacarbonylmolybdenum]", "r²SCAN+rVV10": -0.48, "rev-vdW-DF2": -0.37, "optB88-vdW": -0.6, "HSE06-D3(BJ)": -0.54, "ωB97M-V": -0.55}, {"member": "MoCl₅ [molybdenum pentachloride]", "r²SCAN+rVV10": -1.19, "rev-vdW-DF2": -1.04, "optB88-vdW": -1.27, "HSE06-D3(BJ)": -1.31}, {"member": "MoO₂Cl₂ [dichlorodioxomolybdenum]", "r²SCAN+rVV10": -1.0, "rev-vdW-DF2": -0.83, "optB88-vdW": -1.01, "HSE06-D3(BJ)": -1.14}], "agreement": {"margin": 0.1, "all methods": {"on_each_member's_sign": {"agree": 3, "disagree": 0}, "on_each_pair's_order": {"agree": 3, "disagree": 0}}, "rev-vdW-DF2 against r²SCAN+rVV10": {"on_each_member's_sign": {"agree": 3, "disagree": 0}, "on_each_pair's_order": {"agree": 3, "disagree": 0}, "mean_difference": 0.143, "mean_absolute_difference_as_percent_of_the_mean_size": 16.1, "mean_absolute_difference_in_changes_between_members_as_percent_of_their_mean_size": 8.5}, "optB88-vdW against r²SCAN+rVV10": {"on_each_member's_sign": {"agree": 3, "disagree": 0}, "on_each_pair's_order": {"agree": 3, "disagree": 0}, "mean_difference": -0.07, "mean_absolute_difference_as_percent_of_the_mean_size": 7.9, "mean_absolute_difference_in_changes_between_members_as_percent_of_their_mean_size": 15.5}, "HSE06-D3(BJ) against r²SCAN+rVV10": {"on_each_member's_sign": {"agree": 3, "disagree": 0}, "on_each_pair's_order": {"agree": 3, "disagree": 0}, "mean_difference": -0.107, "mean_absolute_difference_as_percent_of_the_mean_size": 12.0, "mean_absolute_difference_in_changes_between_members_as_percent_of_their_mean_size": 11.3}}}, {"quantity": "the energy of the fastest reaction's top on the full layer, from the reactants, in eV", "methods_and_checks": ["Plane-wave PAW DFT on slabs in the DFT code. Learned potentials proposed the structures, r²SCAN+rVV10 converged them, and any other method is a single point on those. Energies have no zero-point terms. Each member has the fastest of its searched reactions, by transition-state theory at 250 °C and 10 Pa, so the sort can change along the series. A product can fall back until its by-product leaves, or until a further step uses it up, which is assumed to take a second. An H atom that splits off an arriving molecule on a metal is assumed not to return. The layer is one packing in a small periodic cell, on an ideal slab, and a missing molecule repeats in every cell. A real layer has a range of gaps, and boundaries and dirt, and can spread aside to make room. A co-reactant can also change it, as by hydrolysing a silane's remaining ligands. So these numbers don't say whether a real film grows. No barrier in a layer has been checked against a measurement. Forty cases on layers were searched again, from another seed and with twice the effort. In r²SCAN+rVV10, 76 bound states moved by 0.06 eV on average (5% of the binding), and three were lower by 0.2 to 0.9 eV. 126 reactions' tops moved by 0.15 eV (13% of their mean distance from the gas's level): 12 were lower by 0.2 to 1.3 eV, and 14 higher by 0.2 to 1.0. So the fastest rate at 250 °C moved over a hundredfold on 17 of 75 faces. Both searches share their potentials and their rules for sites, and can miss the same path. These are calculated steps on ideal slabs, and no forecast of whether or where a film grows, even where the methods agree. A rule that we built on such steps called 22 of 50 published cases of selective deposition rightly (44%), where always saying “no selectivity” gets 25."], "members": [{"member": "Mo(CO)₆ [hexacarbonylmolybdenum]", "note": "[C₂H₅S]* + Mo(CO)₆ → [C₂H₅S]Mo(CO)₅* + CO, where the inhibitor's group is in square brackets.", "r²SCAN+rVV10": 0.73, "rev-vdW-DF2": 0.85, "optB88-vdW": 0.57, "HSE06-D3(BJ)": 0.69, "ωB97M-V": 0.66}, {"member": "MoCl₅ [molybdenum pentachloride]", "note": "[C₂H₅S]* + MoCl₅ → Cl* + [C₂H₅S]MoCl₄, where the inhibitor's group is in square brackets. Its top is a constrained structure, and no saddle.", "r²SCAN+rVV10": -0.89, "rev-vdW-DF2": -0.7, "optB88-vdW": -0.94, "HSE06-D3(BJ)": -0.96}, {"member": "MoO₂Cl₂ [dichlorodioxomolybdenum]", "note": "[C₂H₅S]* + MoO₂Cl₂ → Cl* + [C₂H₅S]MoO₂Cl, where the inhibitor's group is in square brackets. Somewhere on its path other bonds changed too, or an inhibitor was pushed up.", "r²SCAN+rVV10": -0.47, "rev-vdW-DF2": -0.34, "optB88-vdW": -0.5, "HSE06-D3(BJ)": -0.61}], "agreement": {"margin": 0.1, "all methods": {"on_each_member's_sign": {"agree": 3, "disagree": 0}, "on_each_pair's_order": {"agree": 3, "disagree": 0}}, "rev-vdW-DF2 against r²SCAN+rVV10": {"on_each_member's_sign": {"agree": 3, "disagree": 0}, "on_each_pair's_order": {"agree": 3, "disagree": 0}, "mean_difference": 0.147, "mean_absolute_difference_as_percent_of_the_mean_size": 21.1, "mean_absolute_difference_in_changes_between_members_as_percent_of_their_mean_size": 4.3}, "optB88-vdW against r²SCAN+rVV10": {"on_each_member's_sign": {"agree": 3, "disagree": 0}, "on_each_pair's_order": {"agree": 3, "disagree": 0}, "mean_difference": -0.08, "mean_absolute_difference_as_percent_of_the_mean_size": 11.5, "mean_absolute_difference_in_changes_between_members_as_percent_of_their_mean_size": 8.0}, "HSE06-D3(BJ) against r²SCAN+rVV10": {"on_each_member's_sign": {"agree": 3, "disagree": 0}, "on_each_pair's_order": {"agree": 3, "disagree": 0}, "mean_difference": -0.0833, "mean_absolute_difference_as_percent_of_the_mean_size": 12.0, "mean_absolute_difference_in_changes_between_members_as_percent_of_their_mean_size": 6.2}}}, {"quantity": "the whole precursor's adsorption energy on the layer with one molecule missing, in eV", "methods_and_checks": ["Plane-wave PAW DFT on slabs in the DFT code. Learned potentials proposed the structures, r²SCAN+rVV10 converged them, and any other method is a single point on those. Energies have no zero-point terms. Each member has the fastest of its searched reactions, by transition-state theory at 250 °C and 10 Pa, so the sort can change along the series. A product can fall back until its by-product leaves, or until a further step uses it up, which is assumed to take a second. An H atom that splits off an arriving molecule on a metal is assumed not to return. The layer is one packing in a small periodic cell, on an ideal slab, and a missing molecule repeats in every cell. A real layer has a range of gaps, and boundaries and dirt, and can spread aside to make room. A co-reactant can also change it, as by hydrolysing a silane's remaining ligands. So these numbers don't say whether a real film grows. No barrier in a layer has been checked against a measurement. Forty cases on layers were searched again, from another seed and with twice the effort. In r²SCAN+rVV10, 76 bound states moved by 0.06 eV on average (5% of the binding), and three were lower by 0.2 to 0.9 eV. 126 reactions' tops moved by 0.15 eV (13% of their mean distance from the gas's level): 12 were lower by 0.2 to 1.3 eV, and 14 higher by 0.2 to 1.0. So the fastest rate at 250 °C moved over a hundredfold on 17 of 75 faces. Both searches share their potentials and their rules for sites, and can miss the same path. These are calculated steps on ideal slabs, and no forecast of whether or where a film grows, even where the methods agree. A rule that we built on such steps called 22 of 50 published cases of selective deposition rightly (44%), where always saying “no selectivity” gets 25."], "members": [{"member": "Mo(CO)₆ [hexacarbonylmolybdenum]", "r²SCAN+rVV10": -0.69, "rev-vdW-DF2": -0.57, "optB88-vdW": -0.83, "HSE06-D3(BJ)": -0.75, "ωB97M-V": -0.75}, {"member": "MoCl₅ [molybdenum pentachloride]", "r²SCAN+rVV10": -1.49, "rev-vdW-DF2": -1.29, "optB88-vdW": -1.55, "HSE06-D3(BJ)": -1.57}, {"member": "MoO₂Cl₂ [dichlorodioxomolybdenum]", "r²SCAN+rVV10": -1.18, "rev-vdW-DF2": -0.98, "optB88-vdW": -1.14, "HSE06-D3(BJ)": -1.29, "ωB97M-V": -1.16}], "agreement": {"margin": 0.1, "all methods": {"on_each_member's_sign": {"agree": 3, "disagree": 0}, "on_each_pair's_order": {"agree": 3, "disagree": 0}}, "rev-vdW-DF2 against r²SCAN+rVV10": {"on_each_member's_sign": {"agree": 3, "disagree": 0}, "on_each_pair's_order": {"agree": 3, "disagree": 0}, "mean_difference": 0.173, "mean_absolute_difference_as_percent_of_the_mean_size": 15.5, "mean_absolute_difference_in_changes_between_members_as_percent_of_their_mean_size": 10.0}, "optB88-vdW against r²SCAN+rVV10": {"on_each_member's_sign": {"agree": 3, "disagree": 0}, "on_each_pair's_order": {"agree": 3, "disagree": 0}, "mean_difference": -0.0533, "mean_absolute_difference_as_percent_of_the_mean_size": 7.1, "mean_absolute_difference_in_changes_between_members_as_percent_of_their_mean_size": 22.5}, "HSE06-D3(BJ) against r²SCAN+rVV10": {"on_each_member's_sign": {"agree": 3, "disagree": 0}, "on_each_pair's_order": {"agree": 3, "disagree": 0}, "mean_difference": -0.0833, "mean_absolute_difference_as_percent_of_the_mean_size": 7.4, "mean_absolute_difference_in_changes_between_members_as_percent_of_their_mean_size": 6.3}, "ωB97M-V against r²SCAN+rVV10": {"on_each_member's_sign": {"agree": 2, "disagree": 0}, "on_each_pair's_order": {"agree": 1, "disagree": 0}, "mean_difference": -0.02, "mean_absolute_difference_as_percent_of_the_mean_size": 4.3, "mean_absolute_difference_in_changes_between_members_as_percent_of_their_mean_size": 16.3}}}, {"quantity": "the energy of the fastest reaction's top on the layer with one molecule missing, from the reactants, in eV", "methods_and_checks": ["Plane-wave PAW DFT on slabs in the DFT code. Learned potentials proposed the structures, r²SCAN+rVV10 converged them, and any other method is a single point on those. Energies have no zero-point terms. Each member has the fastest of its searched reactions, by transition-state theory at 250 °C and 10 Pa, so the sort can change along the series. A product can fall back until its by-product leaves, or until a further step uses it up, which is assumed to take a second. An H atom that splits off an arriving molecule on a metal is assumed not to return. The layer is one packing in a small periodic cell, on an ideal slab, and a missing molecule repeats in every cell. A real layer has a range of gaps, and boundaries and dirt, and can spread aside to make room. A co-reactant can also change it, as by hydrolysing a silane's remaining ligands. So these numbers don't say whether a real film grows. No barrier in a layer has been checked against a measurement. Forty cases on layers were searched again, from another seed and with twice the effort. In r²SCAN+rVV10, 76 bound states moved by 0.06 eV on average (5% of the binding), and three were lower by 0.2 to 0.9 eV. 126 reactions' tops moved by 0.15 eV (13% of their mean distance from the gas's level): 12 were lower by 0.2 to 1.3 eV, and 14 higher by 0.2 to 1.0. So the fastest rate at 250 °C moved over a hundredfold on 17 of 75 faces. Both searches share their potentials and their rules for sites, and can miss the same path. These are calculated steps on ideal slabs, and no forecast of whether or where a film grows, even where the methods agree. A rule that we built on such steps called 22 of 50 published cases of selective deposition rightly (44%), where always saying “no selectivity” gets 25."], "members": [{"member": "Mo(CO)₆ [hexacarbonylmolybdenum]", "note": "[C₂H₅S]* + Mo(CO)₆ → [C₂H₅S]Mo(CO)₅* + CO, where the inhibitor's group is in square brackets.", "r²SCAN+rVV10": 0.59, "rev-vdW-DF2": 0.76, "optB88-vdW": 0.47, "HSE06-D3(BJ)": 0.57, "ωB97M-V": 0.53}, {"member": "MoCl₅ [molybdenum pentachloride]", "note": "O–H* + MoCl₅ → O–MoCl₄* + HCl.", "r²SCAN+rVV10": -0.68, "rev-vdW-DF2": -0.54, "optB88-vdW": -0.76, "HSE06-D3(BJ)": -0.78}, {"member": "MoO₂Cl₂ [dichlorodioxomolybdenum]", "note": "O–H* + MoO₂Cl₂ → O–MoO₂Cl* + HCl.", "r²SCAN+rVV10": -0.58, "rev-vdW-DF2": -0.42, "optB88-vdW": -0.57, "HSE06-D3(BJ)": -0.7, "ωB97M-V": -0.45}], "agreement": {"margin": 0.1, "all methods": {"on_each_member's_sign": {"agree": 3, "disagree": 0}, "on_each_pair's_order": {"agree": 2, "disagree": 0, "too_close_to_tell": 1}}, "rev-vdW-DF2 against r²SCAN+rVV10": {"on_each_member's_sign": {"agree": 3, "disagree": 0}, "on_each_pair's_order": {"agree": 2, "disagree": 0, "too_close_to_tell": 1}, "mean_difference": 0.157, "mean_absolute_difference_as_percent_of_the_mean_size": 25.4, "mean_absolute_difference_in_changes_between_members_as_percent_of_their_mean_size": 2.4}, "optB88-vdW against r²SCAN+rVV10": {"on_each_member's_sign": {"agree": 3, "disagree": 0}, "on_each_pair's_order": {"agree": 2, "disagree": 0, "too_close_to_tell": 1}, "mean_difference": -0.0633, "mean_absolute_difference_as_percent_of_the_mean_size": 11.4, "mean_absolute_difference_in_changes_between_members_as_percent_of_their_mean_size": 10.2}, "HSE06-D3(BJ) against r²SCAN+rVV10": {"on_each_member's_sign": {"agree": 3, "disagree": 0}, "on_each_pair's_order": {"agree": 2, "disagree": 0, "too_close_to_tell": 1}, "mean_difference": -0.08, "mean_absolute_difference_as_percent_of_the_mean_size": 13.0, "mean_absolute_difference_in_changes_between_members_as_percent_of_their_mean_size": 7.9}, "ωB97M-V against r²SCAN+rVV10": {"on_each_member's_sign": {"agree": 2, "disagree": 0}, "on_each_pair's_order": {"agree": 1, "disagree": 0}, "mean_difference": 0.035, "mean_absolute_difference_as_percent_of_the_mean_size": 16.2, "mean_absolute_difference_in_changes_between_members_as_percent_of_their_mean_size": 16.2}}}]}